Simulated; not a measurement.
{"material": "F-43m GaSb(110) on F-43m GaN(110)", "family": "junctions of semiconductors and insulators", "design": {"substrate": "GaN F-43m", "film": "GaSb", "fit": 1}, "method": "One abrupt interface between two stoichiometric slabs in vacuum, at 0 K, with the film strained to the substrate. Indices are on the axes of each space group's standard setting. Each crystal was relaxed beforehand in r²SCAN+rVV10 in VASP. The learned potential PET-MAD ranked its faces and endings, and with D3 chose the arrangement, and but for magnetic metals and some other magnets set the film's thinning and inner displacements and each slab's far face, which DFT holds as they are. r²SCAN+rVV10 in our DFT code (PAW, 480 eV, dipole correction) relaxed up to 6 Å on each side of the interface, and the same atoms of each slab alone, for up to three pairs of endings. The values are those of the pair with the highest work of separation less the cost of its two cuts, which is the potential's less what the bare slabs gain in DFT. Band edges are those of the unstrained bulk crystals in HSE06, plus any spin–orbit shift from r²SCAN in VASP, lined up by the atoms' potentials in each slab's middle, and followed to the interface along any field there.", "check_against_measurements": {"summary": "The valence offsets were compared with published measurements on 103 pairs, whatever face was measured, and the conduction offsets on 40, many of them derived from measured gaps. They were 0.91 and 0.93 eV off (root mean square). Half of the valence offsets were within 0.38 eV, but 19 missed by over 1 eV, and the worst by 3.9 eV. Sorted afterwards, those with a face that is said to be made neutral by a partly filled plane, or with a warning of a field, did no better than predicting no change, and those with a gap of over 6 eV were about 1.2 eV off. The work and the dipole are unchecked. About a fifth of the library was added after this comparison: most of its magnets, ordered alloys and semimetals, every crystal of over 24 atoms, and those with Pr, Nd or a noble gas.", "properties": {"valence offset": {"bar": "missed, with a mean error in a change of 0.92 eV, against a bar of 0.35 and 1.76 for predicting no change", "least_change_taken_as_resolved": "0.95 eV"}, "conduction offset": {"bar": "missed, with a mean error in a change of 0.70 eV, against a bar of 0.35 and 1.42 for predicting no change", "least_change_taken_as_resolved": "0.95 eV"}}}, "known_limit": "Our DFT code often warns that a k-mesh, which is shifted off Γ, lacks the crystal's symmetry. For 107 bulk crystals with that warning, the HSE06 gaps were within 0.1 eV of VASP's. Its effect on the slabs is untested.", "warnings": ["Nothing tests how far the two crystals would react in time, or whether this interface could be grown. Other faces, endings or oxygen contents can give very different values."], "substrate": {"formula": "GaN", "space_group": "F-43m", "lattice_lengths_A": [4.497, 4.497, 4.497], "face": "(110)", "cells_in_the_ending": 1, "outer_planes_before_relaxing": "GaN, GaN at 1.6 Å", "on_the_relaxed_bare_face": "each element's outermost atom lies at a depth of 0.0 Å for N and 0.2 Å for Ga", "hse06_gap_eV": 3.0, "r2scan_rvv10_gap_without_spin_orbit_coupling_eV": 2.14, "spin_orbit_coupling_included": true, "bare_ionisation_energy_eV": 6.67, "bare_electron_affinity_eV": 3.66}, "film": {"formula": "GaSb", "space_group": "F-43m", "lattice_lengths_A": [6.11, 6.11, 6.11], "face": "(110)", "cells_in_the_ending": 1, "outer_planes_before_relaxing": "GaSb, GaSb at 2.2 Å", "on_the_relaxed_bare_face": "each element's outermost atom lies at a depth of 0.0 Å for Sb and 0.7 Å for Ga", "note": "The lattice lengths are the unstrained crystal's, and the bare levels the strained film's.", "hse06_gap_eV": 0.61, "r2scan_rvv10_gap_without_spin_orbit_coupling_eV": 0.49, "spin_orbit_coupling_included": true, "bare_ionisation_energy_eV": 4.69, "bare_electron_affinity_eV": 4.07}, "fit": "1 cell of GaSb(110) on 2 of GaN(110), with [1-10] along [001], in 28.6 Å² and 70 atoms; the film is strained by +4.1% and +4.1% in the plane and −1.9% along its normal", "values": {"valence_offset_eV": 2.15, "conduction_offset_eV": -0.24, "work_of_separation_J_per_m2": 1.2, "shortest_distance_across_A": 2.01, "interface_dipole_eV": 0.17, "alignment": "straddling (type I), with the lower conduction edge in GaSb and the higher valence edge in GaSb"}, "standard_errors": {}, "definitions": {"valence_offset_eV": "The film's valence edge less the substrate's.", "conduction_offset_eV": "The film's conduction edge less the substrate's.", "work_of_separation_J_per_m2": "The energy to part the interface into two relaxed slabs, with the film still strained.", "shortest_distance_across_A": "The shortest distance between an atom of the substrate and one of the film.", "interface_dipole_eV": "How far joining raises the film's levels against the substrate's, from where a common vacuum level puts them."}, "search": ["the learned potential PET-MAD, with D3's dispersion, relaxed 32 placings, and has a work of separation of 1.16 J/m² for this one", "GaN ends, before relaxing and in one cell of its face, in GaN, GaN at 1.6 Å", "GaSb ends, before relaxing and in one cell of its face, in GaSb, GaSb at 2.2 Å"], "other_endings": [], "bonding": "shortest distance across 2.01 Å (Ga–N, the film's atom first); contacts within 1.17 times their covalent radii and 0.7 Å of both atoms' shortest: Ga–N 3.5 per nm² at 2.01 Å, Sb–Ga 3.5 per nm² at 2.57 Å", "structure": {"cell_A": [[0.0, 4.497, 0.0], [-6.359, 0.0, 0.0], [0.0, 0.0, 56.0]], "symbols": "Ga N Ga N Ga N Ga N Ga N Ga N Ga N Ga N Ga N Ga N Ga N Ga N Ga N Ga N Ga N Ga N Ga N Ga N Ga N Ga N Ga N Ga N Ga N Ga N Ga Sb Ga Sb Ga Sb Ga Sb Ga Sb Ga Sb Ga Sb Ga Sb Ga Sb Ga Sb Ga Sb", "substrate_atoms": 48, "positions_from_the_learned_potential_A": [[-1.59, 2.47, 7.79], [-6.36, 3.36, 7.56], [-3.18, 0.02, 9.12], [-1.59, 1.12, 9.16], [-1.59, 2.26, 10.77], [-3.18, 3.38, 10.74], [-3.18, 0.0, 12.34], [-1.59, 1.12, 12.34], [-1.59, 2.25, 13.93], [-3.18, 3.37, 13.93], [-0.0, 0.0, 15.52], [-1.59, 1.12, 15.52], [-1.59, 2.25, 17.11], [-0.0, 3.37, 17.11], [-3.18, 0.0, 18.7], [-1.59, 1.12, 18.7], [-1.59, 2.24, 20.28], [-3.18, 3.36, 20.28], [-3.18, 0.01, 21.83], [-1.59, 1.13, 21.9], [-1.58, 2.27, 23.5], [-3.18, 3.35, 23.44], [-3.24, 0.2, 24.77], [-1.61, 1.07, 25.11], [-4.77, 2.47, 7.79], [-3.18, 3.36, 7.56], [-6.36, 0.02, 9.12], [-4.77, 1.12, 9.16], [-4.77, 2.26, 10.77], [-6.36, 3.38, 10.74], [0.0, 0.0, 12.34], [-4.77, 1.12, 12.34], [-4.77, 2.25, 13.93], [0.0, 3.37, 13.93], [-3.18, 0.0, 15.52], [-4.77, 1.12, 15.52], [-4.77, 2.25, 17.11], [-3.18, 3.37, 17.11], [0.0, 0.0, 18.7], [-4.77, 1.12, 18.7], [-4.77, 2.25, 20.27], [-0.0, 3.37, 20.28], [-0.0, 0.01, 21.86], [-4.77, 1.12, 21.85], [-4.79, 2.25, 23.45], [-0.01, 3.37, 23.44], [-6.28, 0.01, 25.0], [-4.78, 1.15, 24.99], [-1.15, 1.31, 47.7], [-6.25, 3.56, 48.44], [-4.8, 3.57, 46.2], [-3.27, 1.32, 46.12], [-1.59, 1.31, 44.01], [-0.03, 3.56, 44.02], [-4.77, 3.55, 41.89], [-3.23, 1.3, 41.89], [-1.59, 1.3, 39.77], [-0.05, 3.55, 39.77], [-4.77, 3.55, 37.66], [-3.23, 1.3, 37.66], [-1.59, 1.3, 35.54], [-0.05, 3.55, 35.54], [-4.77, 3.55, 33.42], [-3.23, 1.3, 33.42], [-1.62, 1.31, 31.25], [-0.07, 3.56, 31.34], [-4.73, 3.56, 29.29], [-3.27, 1.32, 29.12], [-1.5, 1.37, 27.08], [-0.14, 3.57, 27.39]], "relaxed_positions_A": [[-1.59, 2.47, 7.79], [-6.36, 3.36, 7.56], [-3.18, 0.02, 9.12], [-1.59, 1.12, 9.16], [-1.59, 2.26, 10.77], [-3.18, 3.38, 10.74], [-3.18, 0.0, 12.34], [-1.59, 1.12, 12.34], [-1.59, 2.25, 13.93], [-3.18, 3.37, 13.93], [0.0, 0.0, 15.52], [-1.59, 1.12, 15.52], [-1.59, 2.25, 17.11], [0.0, 3.37, 17.11], [-3.18, 0.0, 18.7], [-1.59, 1.12, 18.7], [-1.59, 2.24, 20.29], [-3.18, 3.37, 20.28], [-3.18, 0.0, 21.84], [-1.59, 1.13, 21.9], [-1.57, 2.26, 23.52], [-3.17, 3.35, 23.44], [-3.23, 0.19, 24.79], [-1.6, 1.07, 25.11], [-4.77, 2.47, 7.79], [-3.18, 3.36, 7.56], [-6.36, 0.02, 9.12], [-4.77, 1.12, 9.16], [-4.77, 2.26, 10.77], [-6.36, 3.38, 10.74], [0.0, 0.0, 12.34], [-4.77, 1.12, 12.34], [-4.77, 2.25, 13.93], [0.0, 3.37, 13.93], [-3.18, 0.0, 15.52], [-4.77, 1.12, 15.52], [-4.77, 2.25, 17.11], [-3.18, 3.37, 17.11], [0.0, 0.0, 18.7], [-4.77, 1.12, 18.7], [-4.77, 2.25, 20.28], [-0.0, 3.37, 20.28], [0.0, 0.0, 21.87], [-4.77, 1.12, 21.85], [-4.78, 2.25, 23.46], [-0.0, 3.36, 23.44], [-6.27, 0.01, 25.02], [-4.77, 1.14, 25.0], [-1.16, 1.34, 47.69], [-6.26, 3.59, 48.43], [-4.81, 3.59, 46.19], [-3.28, 1.34, 46.11], [-1.6, 1.34, 44.01], [-0.04, 3.59, 44.01], [-4.78, 3.58, 41.89], [-3.24, 1.33, 41.89], [-1.6, 1.33, 39.77], [-0.06, 3.58, 39.77], [-4.78, 3.58, 37.65], [-3.24, 1.33, 37.65], [-1.6, 1.33, 35.53], [-0.06, 3.58, 35.53], [-4.78, 3.58, 33.41], [-3.24, 1.33, 33.41], [-1.63, 1.33, 31.25], [-0.08, 3.58, 31.34], [-4.74, 3.58, 29.32], [-3.29, 1.34, 29.12], [-1.52, 1.37, 27.1], [-0.15, 3.57, 27.4]], "largest_force_eV_per_A": 0.04}, "run_times": ["structure search with the learned potential PET-MAD and D3 (70 atoms): 94 s on 16 vCPUs (Intel Xeon).", "r²SCAN+rVV10 potentials and edges of a bulk crystal in our DFT code, 2 runs (2 atoms): 4 to 6 s each on 16 vCPUs (AMD EPYC).", "HSE06 band edges of a bulk crystal in our DFT code, 2 runs (2 atoms): 4 to 8 s each on 16 vCPUs (AMD EPYC).", "r²SCAN+rVV10 relaxation of a slab in our DFT code, 3 runs (22 to 70 atoms): 36 to 181 s each on 16 vCPUs (AMD EPYC, Intel Xeon).", "r²SCAN+rVV10 single point of a slab in our DFT code, 3 runs (22 to 70 atoms): 24 to 87 s each on 16 vCPUs (AMD EPYC)."]}